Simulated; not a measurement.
{"formula": "Ag2Ga3", "space_group": "P-3m1", "property": "Bader charges", "method": {"name": "r²SCAN, with Bader's analysis of the density", "program": "our DFT code", "known_error": "In our tests on over 100 crystals, our DFT code's and VASP's mean charges of an element differed by 0.01 e in the median, and by about 0.3 e at most, in perchlorates, where our DFT code's match a calculation with all the electrons."}, "notes": ["A Bader charge is not an oxidation state: in a salt it's usually smaller, and in an alloy it also counts how the atoms share the space.", "Our own script averages the atoms' charges, and gives any maximum of the density on a bond between two like atoms of a non-metal or metalloid to those atoms.", "Electrons between the atoms, as in an electride, count as an atom's unless the density has a maximum there."], "structure": {"cell": {"a": 4.391, "c": 5.608}, "sites": [["Ag", "2d", "1/3", "2/3", 0.1667], ["Ga", "1a", 0, 0, 0], ["Ga", "2d", "1/3", "2/3", 0.6384]], "relaxed_in": "r²SCAN", "starting_structure": "a guess, made by putting other elements into a known structure and scaling its cell"}, "values": {"mean_charges_e": {"Ag": -0.35, "Ga": 0.23}, "mean_basin_volumes_Å3": {"Ag": 19.4, "Ga": 18.3}}, "ground_state": {"method": "r²SCAN", "program": "our DFT code", "energy_above_hull_meV_per_atom": 130, "magnetic_order": "none"}, "run_times": {"this_property": ["Our DFT code, r²SCAN single point with Bader charges (5 atoms, 972 k-points): 13 s on 4 vCPUs (AMD EPYC)."]}}